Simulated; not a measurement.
{"property": "local vibrational modes of a defect", "host": "β-Ga₂O₃", "formula": "Ga2O3", "defect": "Zr on a site of Ga paired with an interstitial O", "symbol": "Zr_Ga–O_i", "charge": "+1", "space_group_of_the_host": "C2/m", "series": ["Local modes of an interstitial O paired with another defect, in β-Ga₂O₃", "Local modes of Zr_Ga–O_i in β-Ga₂O₃, by charge", "Local modes of Zr_Ga–O_i(+1) across hosts"], "method": "Every value is calculated by DFT, and not measured, in the plane-wave PAW program VASP 6.6.1, and is in the meta-GGA r²SCAN unless it's under another method's name. The cell has 170 sites, on the lattice of r²SCAN in our DFT code, with one mean-value k-point, a cutoff of 500 eV and the PAW files Ga_d_GW, O_GW_new and Zr_sv_GW. Its charge has a uniform background, and its forces no correction for that. Each run began with a rough one in PBEsol, from neutral atoms, whose mismatch in charge can set off a BRMIX warning there. The form and spin that it starts from were the lowest at this charge in HSE06, in a search of many sites, shapes and spins in our DFT code, on an earlier build, in which this charge is stable for some Fermi levels. That leaves out states whose carrier spreads into the host's bands. Such a search misses a lower form in about 4% of cases. r²SCAN relaxed that start, and moved the light atom (O#1) by ±0.02 Å along three axes. The other force constants began as the perfect supercell's in r²SCAN, with guessed springs for new bonds. Those that a local mode needs were then calculated, by further moves along it, until at least 95% of it lay along calculated moves. That analysis is by our own code. To compare methods, r²SCAN, the screened hybrid HSE06 and the GGAs PBEsol and RPBE were each set to relax the defect in a cell of 80 sites with one k-point, and to move one light atom there along its stiffest axis. All keep that one lattice. Each method's own would change its values. There is no dispersion term, spin–orbit coupling, temperature or zero-point expansion of the lattice.", "lab_check": "For modes of heavier atoms, r²SCAN passed a check against 45 measured lines in semiconductors, with none in an oxide. It found no mode for one. Its harmonic values of the rest were 2.0% off on average and 9% at worst, and its changes between defects in one host were 8% off, with the right sign in 269 of the 270 that were over 3%. HSE06 was about 2% off, and PBEsol and RPBE 3 to 4% too low. Over both H and heavier atoms, 45 isotope shifts were 4.6% off. Most of the measured lines were read in abstracts, reviews and tables, and no mode in a gap of the host's bands was among them.", "known_error": "Most defects' modes in such crystals differ by under 3% between this cell and a smaller one. But among those for which the smaller was given up, as here, they differed by up to 15%, and no cell larger than this one was tried. Harder PAW files at 950 eV changed 115 defects' modes by 0.5% on average and 7% at most. Moving every atom changed three defects' by at most 0.2%. A mode near a band's edge can count as local in one cell and not in another, and one can be missed if it's weakly localised, above all in a gap, or if it lies mostly on a displaced neighbour. Under 1,000 cm⁻¹ HSE06's values, which come from its forces, are now and then rough. ", "definitions": "A local mode here lies outside the perfect crystal's phonon bands (over 1% above their top, or in a gap and 2.5% clear of them), and has at least 30% of its kinetic energy on the light atoms and their neighbours. The defect's other atoms may have modes of their own, which are given apart, and only where they were calculated and lie over 2% above the bands. The point group is that of the atoms within about 3 Å of the defect, to 0.05 Å. Modes that it makes degenerate are given as one, at their mean, since the cell's shape and its k-points can split them, and can lower the point group too. Wavenumbers are harmonic unless they're called anharmonic, and are for each element's commonest isotope. Whether a mode shows in infrared absorption or Raman scattering isn't calculated. A light atom's force constants and own wavenumbers are with every other atom held, along its three principal axes, and aren't lines of a spectrum. Its quartiles are those of the wavenumbers among which its kinetic energy along that axis is shared once all atoms move. Inside the host's bands these are rough, since they rest mostly on the perfect crystal's force constants, and are no sharp lines. A small v is a vacancy.", "notes": ["In the search r²SCAN preferred a somewhat different structure, so in r²SCAN this one may be metastable.", "A smaller cell, of 80 sites, was tried first and given up. A light atom's bond came out 3.9% off the search's."], "structure_in_r²SCAN": {"shape": "One Zr lies on a 6-fold site of Ga, with 7 O at 2.03 to 2.20 Å. One O lies 0.97 Å from a 3-fold site of O, with 1 O at 1.52 Å, 1 Ga at 2.07 Å and 1 Zr at 2.12 Å. Those two atoms are 2.12 Å apart.", "point_group": "C1", "atoms_Å": {"O#1": "0.000 0.000 0.000", "O#2": "-1.225 0.800 0.422", "Ga#3": "-1.226 0.512 -1.583", "Zr#4": "-1.060 -1.028 1.519"}, "largest_force_left_eV/Å": 0.006}, "electrons_in_r²SCAN": {"net_spin_μB": 0, "least_gap_within_one_spin_at_the_k_point_eV": 3.67, "energies_of_other_net_spins_above_it_unrelaxed_with_80_sites_and_one_k_point_eV": {"2 μB": 4.07}}, "top_of_the_host's_phonon_bands_in_r²SCAN": "809 cm⁻¹, from the force constants of a perfect cell of 170 sites. Those lack the long-range field of the longest longitudinal optical waves, which may lie higher, or in a gap. Without that field a gap among the optical bands can also close, and a mode in it then isn't listed.", "local_modes": "In r²SCAN none was found about O#1, whose motion is shared among the host's own modes, or only weakly localised.", "light_atoms_in_r²SCAN": [{"atom": "O#1", "neighbours_Å": {"O#2": 1.522, "Ga#3": 2.067, "Zr#4": 2.118}, "principal_axes": [{"axis": "-0.88 0.23 0.40", "force_constant_eV/Å²": 18.9, "own_wavenumber_cm⁻¹": 566, "quartiles_cm⁻¹": [290, 530, 800]}, {"axis": "0.13 -0.72 0.69", "force_constant_eV/Å²": 12.4, "own_wavenumber_cm⁻¹": 459, "quartiles_cm⁻¹": [320, 440, 550]}, {"axis": "0.45 0.66 0.60", "force_constant_eV/Å²": 5.77, "own_wavenumber_cm⁻¹": 313, "quartiles_cm⁻¹": [270, 290, 340]}]}], "own_wavenumber_of_O#1_along_its_stiffest_axis": {"by_method_with_80_sites_and_one_k_point_cm⁻¹": {"r²SCAN": 569, "HSE06": 666, "PBEsol": 529, "RPBE": 521, "r²SCAN with harder PAW files at 950 eV": 573}, "methods'_range_as_%_of_their_mean": 25.4}, "bonds_by_method_with_80_sites_and_one_k_point_Å": {"O#1–O#2": {"r²SCAN": 1.522, "HSE06": 1.468, "PBEsol": 1.531, "RPBE": 1.548, "r²SCAN with harder PAW files at 950 eV": 1.519}}, "host_crystal": {"primitive_cell_Å": ["0.0000 3.0398 0.0000", "-1.3888 0.0000 5.6410", "6.1283 -1.5199 0.0022"], "supercell_matrices": {"170 sites": [[-2, -2, -1], [-4, 1, 0], [1, -1, -2]], "80 sites": [[-1, 1, -1], [2, 0, -1], [-3, -1, -1]]}}, "run_times": ["r²SCAN relaxation, force constants and local modes, in VASP, in the small cell (81 atoms): 2,677 s on 16 vCPUs (Intel Xeon).", "r²SCAN relaxation, force constants and local modes, in VASP, in the main cell (171 atoms): 6,075 s on 32 vCPUs (AMD EPYC).", "r²SCAN relaxation and displacements, in VASP, in the small cell (81 atoms): 868 s on 16 vCPUs (AMD EPYC).", "HSE06 relaxation and displacements, in VASP, in the small cell (81 atoms): 4,343 s on 32 vCPUs (AMD EPYC).", "PBEsol relaxation and displacements, in VASP, in the small cell (81 atoms): 364 s on 16 vCPUs (AMD EPYC).", "RPBE relaxation and displacements, in VASP, in the small cell (81 atoms): 519 s on 16 vCPUs (AMD EPYC).", "r²SCAN relaxation and displacements, in VASP, in the small cell, with harder PAW files at 950 eV (81 atoms): 2,291 s on 16 vCPUs (AMD EPYC).", "r²SCAN single point at another spin, in VASP, in the small cell (81 atoms): 337 s on 16 vCPUs (AMD EPYC)."]}